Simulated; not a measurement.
{"property": "how strain changes a point defect's energies", "host": "wurtzite GaN", "formula": "GaN", "defect": "Ca on a site of Ga paired with Mg on a site of Ga", "symbol": "Ca_Ga–Mg_Ga", "method": "Plane-wave PAW DFT, in a supercell of 300 sites with one k-point at Γ, Gaussian smearing of 0.01 eV and no symmetry, at 0 K and without vibrations, dispersion or spin–orbit coupling. Each charge starts from its own lowest site, structure and spin, which a search of many sites, rebonded shapes and random moves had found in r²SCAN and HSE06, without strain and with an older build. HSE06 relaxed the atoms to 0.005 eV/Å without strain, and to 0.01 at each strain of the series. DD-r²SCAN and r²SCAN each moved the atoms again, without strain. Each method has its own lattice and elastic constants, and its cutoff's middle is 510 eV in HSE06, 570 eV in DD-r²SCAN and 570 eV in r²SCAN. DD-r²SCAN is a dielectric-dependent global hybrid on r²SCAN, whose 18.4% of exact exchange is the inverse of r²SCAN's optical permittivity. G₀W₀ gives only the slope of the host's gap, on r²SCAN's orbitals and lattice and among 6×6×2 k-points, and warned that its gap or screening isn't converged. Each relaxed cell was searched for lower electronic states, with an open shell's net spin held. A strained one starts from the unstrained structure and magnetic order, so another form may come lower under strain. Dipoles come from the stress less the perfect supercell's, averaged over the defect's own symmetry. Charged formation energies have Kumagai and Oba's correction, with r²SCAN's static permittivity and its slope in the strain. Their dipoles take the band edge's own slope, in place of the program's estimated offset.", "known_error": "Against measurements, and as a share of their mean size, HSE06 missed the volumes of 12 dopants in Si, Ge, GaAs and diamond by 20% on average, the pressure shifts of 16 levels in Si, Ge, GaAs and InP by 19%, and the traceless dipoles of 6 defects in Si and diamond by 26%, with every clear sign right. Most of those levels' shifts are largely the band's own. No other host was checked, and so no oxide or nitride.", "definitions": "Strain and stress are positive in tension. The conventional cell's a lies along x and its b in the plane of x and y, and tensors are listed as xx, yy, zz, yz, xz and xy. The elastic dipole is minus the formation energy's slope in the strain, with the atoms' chemical potentials fixed. The relaxation volume is that energy's slope in the pressure, where 1 Å³ is 6.24 meV/GPa. It's the crystal's change of volume at a fixed number of sites. An atom's listed neighbours are only its nearest, and may leave out bonds that are over about a tenth longer. A charged defect's values depend on where its electrons go, and have the Fermi level tied to the valence band's top unless they name the conduction band. Where a strain splits either edge, dipoles and slopes take its mean, while the series takes the highest valence state and the lowest conduction one. Under biaxial strain the crystal is a film on the named plane with a free face, and under uniaxial stress a bar along the named direction with free sides, both by linear elasticity. Slopes are for the printed orientation under each equivalent plane or direction. The series takes at each sign the one that lowers the energy most, as if the defect could turn. Each charge is oriented and turned by itself, so the difference of two charges' printed slopes needn't be a level's. The values hold only for the printed form and its copies under the host's symmetry. Any form on an unlike site or along an unlike bond (basal instead of along c, or the reverse) wasn't strained, though it can lie close in energy and have slopes of the other sign.", "notes": ["At the charge -2: In the search this pair lay above its separated parts at every Fermi level, so it isn't bound, and would last only while they can't move.", "By the search it can also take the charge +1, at which it wasn't strained."], "host_crystal": {"space_group": "P6_3mc", "a_b_c_Å": {"HSE06": [3.185, 3.185, 5.178], "DD-r²SCAN": [3.171, 3.171, 5.157], "r²SCAN": [3.184, 3.184, 5.184]}, "volume_per_atom_Å3": {"HSE06": 11.37, "DD-r²SCAN": 11.23, "r²SCAN": 11.38}, "bulk_modulus_GPa": {"HSE06": 199, "DD-r²SCAN": 209, "r²SCAN": 196}, "elastic_constants_in_HSE06_GPa": {"C11": 368, "C12": 134, "C13": 96, "C33": 402, "C44": 101, "C66": 117}, "band_gap_eV": {"HSE06": 3.22, "DD-r²SCAN": 3.81, "r²SCAN": 2.37}, "gap_under_pressure_meV_per_GPa": {"HSE06": 38.6, "DD-r²SCAN": 37.6, "r²SCAN": 35.7, "G₀W₀": 46.2}, "dipole_to_add_per_unit_charge_for_the_conduction_band_in_HSE06_eV": [5.9, 5.9, 11.2, 0.0, 0.0, 0.0]}, "states": [{"charge": 0, "net_spin_μB": 2, "structure_in_HSE06": {"point_group_within_0.04_Å": "1", "in_words": "One Ca has 4 N at 2.19 to 2.27 Å, 2 Ga at 3.12 to 3.14 Å and 1 Mg at 3.15 Å, and lies 0.21 Å from a site of Ga, which in the perfect crystal has 4 neighbours at a mean 1.95 Å. One Mg has 4 N at 2.00 to 2.09 Å, and lies 0.17 Å from a site of Ga, which in the perfect crystal has 4 neighbours at a mean 1.95 Å. The host's other largest moves are N by 0.41 Å and N by 0.37 Å. The largest moments, in μB, are 0.69 on N, 0.64 on N and 0.13 on Ca.", "nearest_atoms_Å": ["Ca -0.82 0.44 1.28", "Mg 0.82 -0.44 -1.28", "N 2.47 0.56 -1.79", "N 0.78 -2.38 -1.79", "N -0.91 0.55 -1.69", "N 1.09 -0.60 0.79", "N -0.82 2.57 0.77", "N -0.81 0.48 3.53", "N -2.74 -0.62 0.72", "Ga -0.83 2.41 -1.14", "Ga -2.48 -0.44 -1.24"]}, "Bader_charges_and_volumes_in_HSE06": "Ca +1.48 e and 11.7 Å³; Mg +1.68 e and 5.0 Å³; the perfect host's Ga +1.69 e and 9.1 Å³; the perfect host's N -1.69 e and 13.7 Å³", "elastic_dipole_eV": {"HSE06": [20.0, 20.0, 13.5, -0.3, 0.9, -0.2], "DD-r²SCAN": [21.0, 20.9, 14.0, -0.2, 0.9, -0.2], "r²SCAN": [19.1, 16.9, 13.5, -0.3, 0.4, -1.9]}, "relaxation_volume_Å3": {"HSE06": 14.3, "DD-r²SCAN": 14.3, "r²SCAN": 13.5}, "slopes_of_the_formation_energy": {"meV_per_%_of_biaxial_strain": {"(0 0 1)": {"HSE06": -336, "DD-r²SCAN": -351, "r²SCAN": -296}}, "meV_per_%_of_strain_under_uniaxial_stress": {"[1 0 0]": {"HSE06": -114, "DD-r²SCAN": -119, "r²SCAN": -114}, "[1 1 0]": {"HSE06": -111, "DD-r²SCAN": -116, "r²SCAN": -71}, "[0 1 0]": {"HSE06": -117, "DD-r²SCAN": -120, "r²SCAN": -114}}}}, {"charge": -1, "net_spin_μB": 1, "structure_in_HSE06": {"point_group_within_0.04_Å": "m", "in_words": "One Ca has 4 N at 2.20 to 2.26 Å, 2 Ga at 3.14 Å and 1 Mg at 3.16 Å, and lies 0.17 Å from a site of Ga, which in the perfect crystal has 4 neighbours at a mean 1.95 Å. One Mg has 4 N at 2.01 to 2.09 Å, and lies 0.17 Å from a site of Ga, which in the perfect crystal has 4 neighbours at a mean 1.95 Å. The host's other largest moves are N by 0.41 Å. The largest moments, in μB, are 0.70 on N.", "nearest_atoms_Å": ["Ca -0.78 0.45 1.30", "Mg 0.78 -0.45 -1.30", "N 2.44 0.55 -1.82", "N 0.74 -2.39 -1.82", "N -0.94 0.54 -1.73", "N 1.09 -0.63 0.75", "N -2.66 -0.55 0.74", "N -0.85 2.58 0.74", "N -0.84 0.48 3.56", "Ga -2.50 -0.44 -1.16", "Ga -0.87 2.39 -1.16"]}, "Bader_charges_and_volumes_in_HSE06": "Ca +1.46 e and 11.6 Å³; Mg +1.68 e and 5.0 Å³", "elastic_dipole_eV": {"HSE06": [18.7, 18.7, 14.7, -0.2, 0.4, 0.0], "DD-r²SCAN": [19.6, 19.5, 15.2, -0.2, 0.3, -0.1], "r²SCAN": [17.9, 17.8, 14.2, -0.2, 0.3, -0.1]}, "relaxation_volume_Å3": {"HSE06": 14.0, "DD-r²SCAN": 13.9, "r²SCAN": 13.6}, "relaxation_volume_with_the_Fermi_level_at_the_conduction_band_Å3": {"HSE06": 7.8, "DD-r²SCAN": 7.8, "r²SCAN": 7.9}, "slopes_of_the_formation_energy": {"meV_per_%_of_biaxial_strain": {"(0 0 1)": {"HSE06": -303, "DD-r²SCAN": -317, "r²SCAN": -291}}, "meV_per_%_of_strain_under_uniaxial_stress": {"[1 0 0], [1 1 0], [0 1 0]": {"HSE06": -103, "DD-r²SCAN": -107, "r²SCAN": -98}}}}, {"charge": -2, "net_spin_μB": 0, "structure_in_HSE06": {"point_group_within_0.1_Å": "m", "in_words": "One Mg has 4 N at 1.99 to 2.06 Å, and lies on a site of Ga, which in the perfect crystal has 4 neighbours at a mean 1.95 Å. One Ca has 4 N at 2.18 to 2.26 Å and 2 Ga at 3.16 Å, and lies on a site of Ga, which in the perfect crystal has 4 neighbours at a mean 1.95 Å. The host's other largest moves are N by 0.30 Å and N by 0.30 Å.", "nearest_atoms_Å": ["Mg -0.82 0.47 -1.28", "Ca 0.82 -0.47 1.28", "N -1.01 0.58 0.70", "N -0.78 2.40 -1.92", "N -2.47 -0.53 -1.92", "N 0.90 -0.52 -1.84", "N 0.81 -2.60 0.63", "N 2.66 0.59 0.63", "N 0.81 -0.47 3.54", "Ga 0.83 -2.36 -1.26", "Ga 2.46 0.46 -1.26"]}, "Bader_charges_and_volumes_in_HSE06": "Mg +1.68 e and 5.0 Å³; Ca +1.45 e and 11.4 Å³", "elastic_dipole_eV": {"HSE06": [18.7, 18.7, 17.8, 0.4, -0.7, 0.1], "DD-r²SCAN": [19.4, 19.5, 18.4, 0.4, -0.8, 0.1], "r²SCAN": [17.7, 17.7, 17.3, 0.4, -0.7, 0.1]}, "relaxation_volume_Å3": {"HSE06": 14.8, "DD-r²SCAN": 14.6, "r²SCAN": 14.3}, "relaxation_volume_with_the_Fermi_level_at_the_conduction_band_Å3": {"HSE06": 2.4, "DD-r²SCAN": 2.6, "r²SCAN": 2.9}, "slopes_of_the_formation_energy": {"meV_per_%_of_biaxial_strain": {"(0 0 1)": {"HSE06": -289, "DD-r²SCAN": -300, "r²SCAN": -273}}, "meV_per_%_of_strain_under_uniaxial_stress": {"[1 0 0], [0 1 0]": {"HSE06": -98, "DD-r²SCAN": -100, "r²SCAN": -92}, "[1 1 0]": {"HSE06": -99, "DD-r²SCAN": -102, "r²SCAN": -93}}}}], "levels": [{"transition": "(0/-1)", "above_the_valence_band_eV": {"HSE06": 0.4, "DD-r²SCAN": 0.68, "r²SCAN": 0.2}, "growth_of_its_distance_from_the_valence_band_meV_per_GPa": {"HSE06": -2, "DD-r²SCAN": -3, "r²SCAN": 1}, "growth_of_its_distance_from_the_conduction_band_meV_per_GPa": {"HSE06": 41, "DD-r²SCAN": 40, "r²SCAN": 35}}, {"transition": "(-1/-2)", "above_the_valence_band_eV": {"HSE06": 1.31, "DD-r²SCAN": 1.61, "r²SCAN": 0.86}, "growth_of_its_distance_from_the_valence_band_meV_per_GPa": {"HSE06": 5, "DD-r²SCAN": 5, "r²SCAN": 5}, "growth_of_its_distance_from_the_conduction_band_meV_per_GPa": {"HSE06": 34, "DD-r²SCAN": 33, "r²SCAN": 31}}], "agreement_of_the_methods": "Each of the defect's volumes and slopes has 3 methods. Of the 17 that aren't close to zero, they agree on every sign, and their range is a median 8% of the largest size. They agree on the order of the charges' volumes.", "series_in_HSE06": {"hydrostatic_pressure": {"volume_change_%": [-1.5, 0.0, 1.5], "pressure_GPa": [3.09, 0.0, -2.88], "band_gap_eV": [3.341, 3.225, 3.11], "charge_0": {"change_in_formation_energy_meV": [268, 0, -267], "mean_distance_from_Ca_to_its_4_nearest_N_Å": [2.222, 2.235, 2.247], "mean_distance_from_Mg_to_its_4_nearest_N_Å": [2.02, 2.033, 2.046]}, "charge_-1": {"change_in_formation_energy_meV": [262, 0, -260], "mean_distance_from_Ca_to_its_4_nearest_N_Å": [2.213, 2.225, 2.237], "mean_distance_from_Mg_to_its_4_nearest_N_Å": [2.02, 2.033, 2.045]}, "charge_-2": {"change_in_formation_energy_meV": [277, 0, -275], "mean_distance_from_Mg_to_its_4_nearest_N_Å": [2.02, 2.033, 2.045], "mean_distance_from_Ca_to_its_4_nearest_N_Å": [2.21, 2.221, 2.233]}, "(0/-1)_above_the_valence_band_eV": [0.398, 0.404, 0.41], "(-1/-2)_above_the_valence_band_eV": [1.322, 1.307, 1.292]}, "biaxial_strain_on_(0 0 1)": {"strain_%": [-2.0, -1.0, 0.0, 1.0, 2.0], "stress_GPa": [-9.77, -4.71, 0.0, 4.37, 8.4], "volume_change_per_unit_strain": 1.52, "band_gap_eV": [3.321, 3.282, 3.225, 3.094, 2.944], "rise_of_the_valence_top_beyond_its_mean_slope_meV": [15, 4, 0, 62, 137], "charge_0": {"change_in_formation_energy_meV": [628, 326, 0, -344, -705], "mean_distance_from_Ca_to_its_4_nearest_N_Å": [2.204, 2.219, 2.235, 2.252, 2.269], "mean_distance_from_Mg_to_its_4_nearest_N_Å": [2.002, 2.017, 2.033, 2.049, 2.065]}, "charge_-1": {"change_in_formation_energy_meV": [560, 292, 0, -372, -768], "mean_distance_from_Ca_to_its_4_nearest_N_Å": [2.195, 2.21, 2.225, 2.24, 2.257], "mean_distance_from_Mg_to_its_4_nearest_N_Å": [2.003, 2.017, 2.033, 2.048, 2.065]}, "charge_-2": {"change_in_formation_energy_meV": [520, 275, 0, -418, -871], "mean_distance_from_Mg_to_its_4_nearest_N_Å": [2.003, 2.017, 2.033, 2.048, 2.065], "mean_distance_from_Ca_to_its_4_nearest_N_Å": [2.194, 2.208, 2.221, 2.236, 2.251]}, "(0/-1)_above_the_valence_band_eV": [0.336, 0.371, 0.404, 0.376, 0.34], "(-1/-2)_above_the_valence_band_eV": [1.266, 1.289, 1.307, 1.261, 1.204]}, "uniaxial_stress_along_[1 0 0]_unless_another_is_named": {"strain_%": [-1.0, 0.0, 1.0], "stress_GPa": [-3.15, 0.0, 3.02], "volume_change_per_unit_strain": 0.52, "band_gap_eV": [3.206, 3.225, 3.166], "rise_of_the_valence_top_beyond_its_mean_slope_meV": [39, 0, 36], "charge_0": {"direction": ["[1 1 0]", null, "[0 1 0]"], "change_in_formation_energy_meV": [103, 0, -124], "mean_distance_from_Ca_to_its_4_nearest_N_Å": [2.23, 2.235, 2.24], "mean_distance_from_Mg_to_its_4_nearest_N_Å": [2.027, 2.033, 2.038]}, "charge_-1": {"change_in_formation_energy_meV": [58, 0, -145], "mean_distance_from_Ca_to_its_4_nearest_N_Å": [2.219, 2.225, 2.23], "mean_distance_from_Mg_to_its_4_nearest_N_Å": [2.028, 2.033, 2.038]}, "charge_-2": {"direction": ["[1 0 0]", null, "[1 1 0]"], "change_in_formation_energy_meV": [16, 0, -174], "mean_distance_from_Mg_to_its_4_nearest_N_Å": [2.028, 2.033, 2.038], "mean_distance_from_Ca_to_its_4_nearest_N_Å": [2.217, 2.221, 2.226]}, "(0/-1)_above_the_valence_band_eV": [0.359, 0.404, 0.383], "(-1/-2)_above_the_valence_band_eV": [1.264, 1.307, 1.278]}}, "run_times": ["HSE06 relaxation and search for lower states of the perfect supercell, in the DFT code (300 atoms): 44 s on one H100.", "HSE06 relaxation and search for lower states, in the DFT code, 3 runs (300 atoms): 48 to 68 s each on one H100.", "HSE06 relaxations and searches for lower states under strain of the perfect supercell, in the DFT code, 5 runs (300 atoms): 83 to 145 s each on one H200.", "HSE06 relaxations and searches for lower states under strain, in the DFT code, 3 runs (300 atoms): 329 to 409 s each on one H100.", "DD-r²SCAN relaxation and search for lower states of the perfect supercell, in the DFT code (300 atoms): 58 s on one H200.", "DD-r²SCAN relaxation and search for lower states, in the DFT code, 3 runs (300 atoms): 65 to 109 s each on one H100.", "r²SCAN relaxation and search for lower states of the perfect supercell, in the DFT code (300 atoms): 103 s on 32 vCPUs (AMD EPYC).", "r²SCAN relaxation and search for lower states, in the DFT code, 3 runs (300 atoms): 151 to 559 s each on 32 vCPUs (AMD EPYC 9755)."]}